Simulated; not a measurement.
{"series": "Fe clusters on bare WC(0001), ending in W", "what_changes": "the number of atoms", "about": "These values are gathered from the members' own records, and the series may have further members that aren't given here. A pair of members is compared in the methods that have both. The methods disagree on it if two put it in opposite orders, each by more than any stated margin, and it's otherwise too close to tell if one is within that margin. Signs are counted likewise. A percentage is null where the mean size is within the margin. Agreement between methods doesn't show that they're right.", "quantities": [{"quantity": "binding of the last atom, against a lone adatom, in eV", "methods_and_checks": ["Slab DFT in our DFT code, on the lowest flat and heaped clusters that a search with learned potentials and DFT found. Each semilocal method relaxed those, and any hybrid's or VASP's values are single points. A positive binding is a gain. One that breaks or much stretches a bond of the slab counts as reacted, and is used only where no other was found, or where most clusters react. A cluster is heaped if an atom sits on top of others, or stands over 1.2 Å above one and clearly further from the slab, so an upright one counts. Any other is called flat, and can be tilted, puckered or even three-dimensional. Either may be a saddle. This method missed our own marks against measurements. In r²SCAN+rVV10, dimers' binding on metals had a median error of 47% (0.09 eV; always guessing the measured median gives 34%), too strong in 6 of 14, with the right sign in 10 of 11 changes over 0.1 eV. Lone atoms' binding, nearly all on metals, had a median error of 26% (0.53 eV; always guessing the measured median gives 15%), too strong in 21 of 26, with the right sign in 48 of 62 changes over 0.1 eV. Whether the flat cluster of six is the lower gave the observed wetting in 50 of 59 pairs, and wrongly said 'wets' in 9 and 'does not wet' in 0, while guessing that metals alone are wetted gets 50. No nitride, silica or passivated face was among these. The search can miss a form's lowest cluster, and the slab, its mesh or a sheet's cell can be too small. A search of twice the effort from another seed, on 25 random pairs whose surface mostly stays intact, ended over 0.1 eV lower for 8 of 129 structures and as much higher for 1 (by at most 1.2 eV, or 11% of that one's binding against free atoms). It found 6 forms that the first hadn't, and missed 3. With a denser mesh (and a metal one layer thicker) or a wider sheet, the binding per atom of 12 clusters of four against free atoms moved by at most 0.09 eV (2%). Heaped less flat moved by at most 0.11 eV (10% of its mean size), but for one case whose new search missed the lowest heap, by 2.0 eV."], "members": [{"member": "2 atoms", "r²SCAN+rVV10": 0.08, "RPBE": 0.17}, {"member": "3 atoms", "r²SCAN+rVV10": 0.41, "RPBE": 0.3}, {"member": "4 atoms", "r²SCAN+rVV10": 0.26, "RPBE": 0.32}, {"member": "5 atoms", "r²SCAN+rVV10": 0.28, "RPBE": 0.37}, {"member": "6 atoms", "note": "Its own record lists doubts.", "r²SCAN+rVV10": 0.41, "RPBE": 0.41}], "agreement": {"margin": 0.05, "RPBE against r²SCAN+rVV10": {"on_each_member's_sign": {"agree": 5, "disagree": 0}, "on_each_pair's_order": {"agree": 5, "disagree": 1, "too_close_to_tell": 4}, "mean_difference": 0.026, "mean_absolute_difference_as_percent_of_the_mean_size": 24.3, "mean_absolute_difference_in_changes_between_members_as_percent_of_their_mean_size": 60.5}}}, {"quantity": "energy per atom over the bulk metal, in eV", "methods_and_checks": ["Slab DFT in our DFT code, on the lowest flat and heaped clusters that a search with learned potentials and DFT found. Each semilocal method relaxed those, and any hybrid's or VASP's values are single points. A positive binding is a gain. One that breaks or much stretches a bond of the slab counts as reacted, and is used only where no other was found, or where most clusters react. A cluster is heaped if an atom sits on top of others, or stands over 1.2 Å above one and clearly further from the slab, so an upright one counts. Any other is called flat, and can be tilted, puckered or even three-dimensional. Either may be a saddle. This method missed our own marks against measurements. In r²SCAN+rVV10, dimers' binding on metals had a median error of 47% (0.09 eV; always guessing the measured median gives 34%), too strong in 6 of 14, with the right sign in 10 of 11 changes over 0.1 eV. Lone atoms' binding, nearly all on metals, had a median error of 26% (0.53 eV; always guessing the measured median gives 15%), too strong in 21 of 26, with the right sign in 48 of 62 changes over 0.1 eV. Whether the flat cluster of six is the lower gave the observed wetting in 50 of 59 pairs, and wrongly said 'wets' in 9 and 'does not wet' in 0, while guessing that metals alone are wetted gets 50. No nitride, silica or passivated face was among these. The search can miss a form's lowest cluster, and the slab, its mesh or a sheet's cell can be too small. A search of twice the effort from another seed, on 25 random pairs whose surface mostly stays intact, ended over 0.1 eV lower for 8 of 129 structures and as much higher for 1 (by at most 1.2 eV, or 11% of that one's binding against free atoms). It found 6 forms that the first hadn't, and missed 3. With a denser mesh (and a metal one layer thicker) or a wider sheet, the binding per atom of 12 clusters of four against free atoms moved by at most 0.09 eV (2%). Heaped less flat moved by at most 0.11 eV (10% of its mean size), but for one case whose new search missed the lowest heap, by 2.0 eV."], "members": [{"member": "2 atoms", "r²SCAN+rVV10": 0.53, "RPBE": 0.47}, {"member": "3 atoms", "r²SCAN+rVV10": 0.41, "RPBE": 0.4}, {"member": "4 atoms", "r²SCAN+rVV10": 0.39, "RPBE": 0.36}, {"member": "5 atoms", "r²SCAN+rVV10": 0.37, "RPBE": 0.33}, {"member": "6 atoms", "note": "Its own record lists doubts.", "r²SCAN+rVV10": 0.33, "RPBE": 0.3}], "agreement": {"margin": 0.04, "RPBE against r²SCAN+rVV10": {"on_each_member's_sign": {"agree": 5, "disagree": 0}, "on_each_pair's_order": {"agree": 6, "disagree": 0, "too_close_to_tell": 4}, "mean_difference": -0.034, "mean_absolute_difference_as_percent_of_the_mean_size": 8.4, "mean_absolute_difference_in_changes_between_members_as_percent_of_their_mean_size": 25.0}}}, {"quantity": "heaped less flat, for the whole cluster (positive if flat is lower), in eV", "methods_and_checks": ["Slab DFT in our DFT code, on the lowest flat and heaped clusters that a search with learned potentials and DFT found. Each semilocal method relaxed those, and any hybrid's or VASP's values are single points. A positive binding is a gain. One that breaks or much stretches a bond of the slab counts as reacted, and is used only where no other was found, or where most clusters react. A cluster is heaped if an atom sits on top of others, or stands over 1.2 Å above one and clearly further from the slab, so an upright one counts. Any other is called flat, and can be tilted, puckered or even three-dimensional. Either may be a saddle. This method missed our own marks against measurements. In r²SCAN+rVV10, dimers' binding on metals had a median error of 47% (0.09 eV; always guessing the measured median gives 34%), too strong in 6 of 14, with the right sign in 10 of 11 changes over 0.1 eV. Lone atoms' binding, nearly all on metals, had a median error of 26% (0.53 eV; always guessing the measured median gives 15%), too strong in 21 of 26, with the right sign in 48 of 62 changes over 0.1 eV. Whether the flat cluster of six is the lower gave the observed wetting in 50 of 59 pairs, and wrongly said 'wets' in 9 and 'does not wet' in 0, while guessing that metals alone are wetted gets 50. No nitride, silica or passivated face was among these. The search can miss a form's lowest cluster, and the slab, its mesh or a sheet's cell can be too small. A search of twice the effort from another seed, on 25 random pairs whose surface mostly stays intact, ended over 0.1 eV lower for 8 of 129 structures and as much higher for 1 (by at most 1.2 eV, or 11% of that one's binding against free atoms). It found 6 forms that the first hadn't, and missed 3. With a denser mesh (and a metal one layer thicker) or a wider sheet, the binding per atom of 12 clusters of four against free atoms moved by at most 0.09 eV (2%). Heaped less flat moved by at most 0.11 eV (10% of its mean size), but for one case whose new search missed the lowest heap, by 2.0 eV."], "members": [{"member": "4 atoms", "r²SCAN+rVV10": 1.76, "RPBE": 1.24}, {"member": "5 atoms", "r²SCAN+rVV10": 1.47, "RPBE": 1.15}, {"member": "6 atoms", "note": "Its own record lists doubts.", "r²SCAN+rVV10": 1.42, "RPBE": 1.17}], "agreement": {"margin": 0.05, "RPBE against r²SCAN+rVV10": {"on_each_member's_sign": {"agree": 3, "disagree": 0}, "on_each_pair's_order": {"agree": 2, "disagree": 0, "too_close_to_tell": 1}, "mean_difference": -0.363, "mean_absolute_difference_as_percent_of_the_mean_size": 23.4, "mean_absolute_difference_in_changes_between_members_as_percent_of_their_mean_size": 79.4}}}]}